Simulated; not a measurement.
{"material": "GaN with Sr on 16.7% of the cation sites and Si on 16.7% of the cation sites, stress-free", "wanted": "its permittivity, stiffness and piezoelectric constants", "series": ["GaN with 8 X on cation sites and 8 Si on cation sites, in a cell of 48 formula units, stress-free: the element X changes", "GaN with 8 Sr on cation sites and 8 X on cation sites, in a cell of 48 formula units, stress-free: the element X changes", "GaN with n Sr on cation sites and n Si on cation sites, in a cell of 48 formula units, stress-free: the number n changes"], "method": "Plane-wave PAW DFT, at 0 K, in a neutral periodic cell of 48 formula units, Ga32Sr8Si8N48, with a smooth cutoff centred at 570 eV. Structures were searched with the learned potential PET-MAD, and relaxed on the forces of r²SCAN+rVV10. The cations are in one fixed quasi-random arrangement. The cell's a and c are relaxed, and it keeps its hexagonal shape.", "phases": {"wurtzite": {"not_found": "It had 1 of its 24 columns turn over. It ended with a mean buckling of 0.63 Å, 0 columns flat, and its atoms 0.26 Å rms sideways from their sites."}}, "run_times": ["one phase's search with PET-MAD, and its r²SCAN+rVV10 relaxations, 2 runs (96 atoms): 239 to 311 s each on 8 vCPUs (Intel Xeon)."]}